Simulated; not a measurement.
{"property": "wetting of a surface by a metal: the energies of its first pseudomorphic layers", "metal": "Al", "substrate": "bare θ-TaN(0001), ending in Ta", "series": ["Whole layers on bare θ-TaN(0001), ending in Ta, by the metal", "Whole layers of Al, by the substrate"], "slab": "The slab was cut from the bulk crystal, with 7 atomic layers, and Ta outermost on both sides. The lowest 3 are held at the bulk's places. Its cell has 7 atoms. θ-TaN has the structure of WC, and isn't the usual hexagonal phase, ε. Barrier films are mostly cubic or amorphous.", "method": "Plane-wave PAW DFT, with a dipole correction, a 16×16 k-mesh and 0.15 eV of Gaussian smearing, from which the energies are extrapolated to none. r²SCAN+rVV10 (cutoff 510 eV) chose the structures. PBEsol (510 eV), rev-vdW-DF2 (510 eV) and RPBE (510 eV) relaxed those again wherever they give a value, with no wider search. All are on r²SCAN+rVV10's lattice. In the DFT code each final energy had a search for lower electronic states with collinear spins, which doesn't try every magnetic order. There is no spin–orbit, zero-point or thermal term, and no vibrations were calculated. The free atom is in each method's lowest state, which needn't be the real atom's.", "search": "Each layer has one atom in the face's smallest cell. It was relaxed from several symmetric places on each of the lowest stacks so far. Each method then relaxed the best again from a shifted start with no symmetry, while the other places may be saddles. The face's smallest cell allows nothing with a longer period, such as a slightly denser or looser layer, a dislocation, a ripple, or an alloy or antiferromagnetic order within a layer, any of which could lie lower. The clean face is unreconstructed too, which favours wetting where the real one reconstructs.", "definitions": "A layer's energy is the best stack's with it less the best without it, for each atom, over the unstrained bulk metal. If the first is negative, a whole layer is lower than large islands on this bare surface, so the metal wets it in equilibrium. If it's positive, this pseudomorphic layer alone doesn't wet.", "known_errors": "This method missed our own mark against measurements. In r²SCAN+rVV10 the first layer's sign gave the observed growth in 29 of 35 pairs, and wrongly said 'wets' in 1 and 'does not wet' in 5, while guessing that metals alone are wetted gets 29. Most of the latter misses are cobalt's. Real growth needn't be in equilibrium, and no nitride or carbide was among those pairs. On twelve of their own faces, metals' layers, which should be zero, were within 0.04 eV of it (about 1% of their cohesive energies). The smallest cell can hold a layer that isn't stable. ", "doubts": ["Some of these results are doubtful; see the notes after them."], "layers'_energies_over_the_bulk_metal_eV": {"layer 1": {"r²SCAN+rVV10": -1.04, "PBEsol": -0.97, "rev-vdW-DF2": -0.96, "RPBE": -0.87}, "layer 2": {"r²SCAN+rVV10": -0.12, "PBEsol": -0.13, "rev-vdW-DF2": -0.15, "RPBE": -0.15}, "layer 3": {"r²SCAN+rVV10": -0.02, "PBEsol": -0.03, "rev-vdW-DF2": -0.03, "RPBE": -0.03}}, "agreement_on_the_sign": {"layer 1": "all 4 methods agree", "layer 2": "all 4 methods agree", "layer 3": "too close to tell, as a value is within 0.04 eV of zero"}, "first_layer's_change_of_the_surface_energy_J_per_m2": {"r²SCAN+rVV10": -2.25, "PBEsol": -2.09, "rev-vdW-DF2": -2.07, "RPBE": -1.89}, "first_layer's_binding_against_free_atoms_eV": {"r²SCAN+rVV10": 4.78, "PBEsol": 4.78, "rev-vdW-DF2": 4.31, "RPBE": 4.03}, "free_atom's_unpaired_electrons": {"r²SCAN+rVV10": 1.0, "PBEsol": 1.0, "rev-vdW-DF2": 1.0, "RPBE": 1.0}, "bulk_metal_cohesive_energy_eV": {"r²SCAN+rVV10": 3.74, "PBEsol": 3.81, "rev-vdW-DF2": 3.35, "RPBE": 3.16}, "in_r²SCAN+rVV10": {"surface_cell_ang": [[2.537, -1.465], [0.0, 2.93]], "bulk_metal": "fcc, with a = 3.990 Å", "principal_strains_of_the_layers_percent": {"against its own fcc (111)": [3.9, 3.9]}, "clean_slab": {"work_function_eV": 5.23}, "with 1 layer": {"neighbours_beneath_from_the_first_layer_up": ["3 Ta at 2.84 Å, and straight above N at a depth of 3.73 Å"], "top_layer's_other_places_over_this_one_eV": {"3 Ta at 2.84 Å": 0.02, "1 Ta at 2.72 Å, and straight above Ta at a depth of 2.72 Å": 0.99}, "bader_charges_from_the_first_layer_up_e": [0.0], "Hirshfeld_moments_from_the_first_layer_up_muB": [0.21], "work_function_eV": 4.2, "atoms_ang": ["Ta 0.000 0.000 2.000", "N 0.846 1.465 3.440", "Ta 0.000 0.000 4.880", "N 0.846 1.465 6.331", "Ta 0.000 0.000 7.768", "N 0.846 1.465 9.197", "Ta 0.000 0.000 10.648", "Al 0.846 -1.465 12.928"]}, "with 2 layers": {"neighbours_beneath_from_the_first_layer_up": ["3 Ta at 2.84 Å, and straight above N at a depth of 3.74 Å", "3 Al at 2.88 Å"], "bader_charges_from_the_first_layer_up_e": [0.13, -0.07], "Hirshfeld_moments_from_the_first_layer_up_muB": [0.0, 0.0], "work_function_eV": 4.28, "atoms_ang": ["Ta 0.000 0.000 2.000", "N 0.846 1.465 3.440", "Ta 0.000 0.000 4.880", "N 0.846 1.465 6.324", "Ta 0.000 0.000 7.767", "N 0.846 1.465 9.193", "Ta 0.001 0.000 10.649", "Al 0.846 -1.465 12.932", "Al 1.692 -2.930 15.258"]}, "with 3 layers": {"neighbours_beneath_from_the_first_layer_up": ["3 Ta at 2.82 Å, and straight above N at a depth of 3.72 Å", "3 Al at 2.83 Å", "3 Al at 2.84 Å, and straight above Ta at a depth of 6.80 Å"], "bader_charges_from_the_first_layer_up_e": [0.14, -0.04, -0.03], "Hirshfeld_moments_from_the_first_layer_up_muB": [0.0, 0.0, 0.0], "work_function_eV": 4.18, "atoms_ang": ["Ta 0.000 0.000 2.000", "N 0.846 1.465 3.440", "Ta 0.000 0.000 4.880", "N 0.846 1.465 6.322", "Ta 0.000 0.000 7.767", "N 0.845 1.465 9.191", "Ta -0.001 0.000 10.653", "Al 0.845 -1.465 12.912", "Al 1.691 -2.930 15.181", "Al 2.536 -4.395 17.457"]}}, "notes_on_the_results": {"doubts": ["The clean slab is magnetic in r²SCAN+rVV10, which may be an artefact, and the energies there include whatever of that magnetism the metal quenches."]}, "run_times": ["r²SCAN+rVV10 relaxation of a clean slab (7 atoms): 147 s on 16 vCPUs (AMD EPYC).", "r²SCAN+rVV10 relaxation of whole layers, with the search for lower states, in the DFT code, 25 runs (8 to 10 atoms): 116 to 1,503 s each on 8 vCPUs (AMD EPYC, Intel Xeon).", "r²SCAN+rVV10 relaxation of whole layers from a shifted start, with no symmetry, in the DFT code, 3 runs (8 to 10 atoms): 138 to 187 s each on 8 vCPUs (AMD EPYC).", "PBEsol relaxation of a clean slab (7 atoms): 6 s on 16 vCPUs (AMD EPYC).", "PBEsol relaxation of whole layers, with the search for lower states, in the DFT code, 3 runs (8 to 10 atoms): 57 to 82 s each on 8 vCPUs (AMD EPYC).", "PBEsol relaxation of whole layers from a shifted start, with no symmetry, in the DFT code, 3 runs (8 to 10 atoms): 27 to 36 s each on 8 vCPUs (AMD EPYC).", "rev-vdW-DF2 relaxation of a clean slab (7 atoms): 6 s on 16 vCPUs (AMD EPYC).", "rev-vdW-DF2 relaxation of whole layers, with the search for lower states, in the DFT code, 3 runs (8 to 10 atoms): 64 to 86 s each on 8 vCPUs (AMD EPYC).", "rev-vdW-DF2 relaxation of whole layers from a shifted start, with no symmetry, in the DFT code, 3 runs (8 to 10 atoms): 31 to 38 s each on 8 vCPUs (AMD EPYC).", "RPBE relaxation of a clean slab (7 atoms): 6 s on 16 vCPUs (AMD EPYC).", "RPBE relaxation of whole layers, with the search for lower states, in the DFT code, 3 runs (8 to 10 atoms): 64 to 70 s each on 8 vCPUs (AMD EPYC).", "RPBE relaxation of whole layers from a shifted start, with no symmetry, in the DFT code, 3 runs (8 to 10 atoms): 26 to 91 s each on 8 vCPUs (AMD EPYC).", "r²SCAN+rVV10 single point of a clean slab, with the search for lower states, in the DFT code (7 atoms): 146 s on 16 vCPUs (AMD EPYC).", "r²SCAN+rVV10 states of a free atom in the DFT code (1 atoms): 249 s on 8 vCPUs (AMD EPYC).", "r²SCAN+rVV10 relaxation of a bulk metal in the DFT code (1 atoms): 8 s on 8 vCPUs (AMD EPYC).", "PBEsol single point of a clean slab, with the search for lower states, in the DFT code (7 atoms): 39 s on 16 vCPUs (AMD EPYC).", "PBEsol states of a free atom in the DFT code (1 atoms): 78 s on 8 vCPUs (AMD EPYC).", "PBEsol relaxation of a bulk metal in the DFT code (1 atoms): 6 s on 8 vCPUs (AMD EPYC).", "rev-vdW-DF2 single point of a clean slab, with the search for lower states, in the DFT code (7 atoms): 39 s on 16 vCPUs (AMD EPYC).", "rev-vdW-DF2 states of a free atom in the DFT code (1 atoms): 164 s on 8 vCPUs (AMD EPYC).", "rev-vdW-DF2 relaxation of a bulk metal in the DFT code (1 atoms): 9 s on 8 vCPUs (AMD EPYC).", "RPBE single point of a clean slab, with the search for lower states, in the DFT code (7 atoms): 40 s on 16 vCPUs (AMD EPYC).", "RPBE states of a free atom in the DFT code (1 atoms): 42 s on 8 vCPUs (AMD EPYC).", "RPBE relaxation of a bulk metal in the DFT code (1 atoms): 9 s on 8 vCPUs (AMD EPYC)."]}